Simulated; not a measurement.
{"material": "F-43m CdSe(110) on P6₃mc BeO(11-20)", "family": "junctions of semiconductors and insulators", "design": {"substrate": "BeO", "film": "CdSe F-43m", "fit": 1}, "method": "One abrupt interface between two stoichiometric slabs in vacuum, at 0 K, with the film strained to the substrate. Indices are on the axes of each space group's standard setting. Each crystal was relaxed beforehand in r²SCAN+rVV10 in VASP. The learned potential PET-MAD ranked its faces and endings, and with D3 chose the arrangement, and but for magnetic metals and some other magnets set the film's thinning and inner displacements and each slab's far face, which DFT holds as they are. r²SCAN+rVV10 in our DFT code (PAW, 480 eV, dipole correction) relaxed up to 6 Å on each side of the interface, and the same atoms of each slab alone, for up to three pairs of endings. The values are those of the pair with the highest work of separation less the cost of its two cuts, which is the potential's less what the bare slabs gain in DFT. Band edges are those of the unstrained bulk crystals in HSE06, plus any spin–orbit shift from r²SCAN in VASP, lined up by the atoms' potentials in each slab's middle, and followed to the interface along any field there.", "check_against_measurements": {"summary": "The valence offsets were compared with published measurements on 103 pairs, whatever face was measured, and the conduction offsets on 40, many of them derived from measured gaps. They were 0.91 and 0.93 eV off (root mean square). Half of the valence offsets were within 0.38 eV, but 19 missed by over 1 eV, and the worst by 3.9 eV. Sorted afterwards, those with a face that is said to be made neutral by a partly filled plane, or with a warning of a field, did no better than predicting no change, and those with a gap of over 6 eV were about 1.2 eV off. The work and the dipole are unchecked. About a fifth of the library was added after this comparison: most of its magnets, ordered alloys and semimetals, every crystal of over 24 atoms, and those with Pr, Nd or a noble gas.", "properties": {"valence offset": {"bar": "missed, with a mean error in a change of 0.92 eV, against a bar of 0.35 and 1.76 for predicting no change", "least_change_taken_as_resolved": "0.95 eV"}, "conduction offset": {"bar": "missed, with a mean error in a change of 0.70 eV, against a bar of 0.35 and 1.42 for predicting no change", "least_change_taken_as_resolved": "0.95 eV"}}}, "known_limit": "Our DFT code often warns that a k-mesh, which is shifted off Γ, lacks the crystal's symmetry. For 107 bulk crystals with that warning, the HSE06 gaps were within 0.1 eV of VASP's. Its effect on the slabs is untested.", "warnings": ["Nothing tests how far the two crystals would react in time, or whether this interface could be grown. Other faces, endings or oxygen contents can give very different values."], "substrate": {"formula": "BeO", "space_group": "P6_3mc", "lattice_lengths_A": [2.689, 2.689, 4.366], "face": "(11-20)", "cells_in_the_ending": 1, "outer_planes_before_relaxing": "Be₂O₂, Be₂O₂ at 1.3 Å, Be₂O₂ at 2.7 Å", "on_the_relaxed_bare_face": "each element's outermost atom lies at a depth of 0.0 Å for O and 0.2 Å for Be", "hse06_gap_eV": 9.59, "r2scan_rvv10_gap_without_spin_orbit_coupling_eV": 8.51, "spin_orbit_coupling_included": false, "bare_ionisation_energy_eV": 8.56, "bare_electron_affinity_eV": -1.03}, "film": {"formula": "CdSe", "space_group": "F-43m", "lattice_lengths_A": [6.111, 6.111, 6.111], "face": "(110)", "cells_in_the_ending": 1, "outer_planes_before_relaxing": "CdSe, CdSe at 2.2 Å", "on_the_relaxed_bare_face": "each element's outermost atom lies at a depth of 0.0 Å for Se and 0.7 Å for Cd", "note": "The lattice lengths are the unstrained crystal's, and the bare levels the strained film's.", "hse06_gap_eV": 1.39, "r2scan_rvv10_gap_without_spin_orbit_coupling_eV": 1.01, "spin_orbit_coupling_included": true, "bare_ionisation_energy_eV": 6.17, "bare_electron_affinity_eV": 4.78}, "fit": "3 cells of CdSe(110) on 4 of BeO(11-20), with [1-10] along [0001], in 81.3 Å² and 258 atoms; the film is strained by +1.6% and +1.1% in the plane and −1.3% along its normal", "values": {"valence_offset_eV": 2.43, "conduction_offset_eV": -5.77, "work_of_separation_J_per_m2": 0.21, "shortest_distance_across_A": 2.77, "interface_dipole_eV": 0.04, "alignment": "straddling (type I), with the lower conduction edge in CdSe and the higher valence edge in CdSe"}, "standard_errors": {}, "definitions": {"valence_offset_eV": "The film's valence edge less the substrate's.", "conduction_offset_eV": "The film's conduction edge less the substrate's.", "work_of_separation_J_per_m2": "The energy to part the interface into two relaxed slabs, with the film still strained.", "shortest_distance_across_A": "The shortest distance between an atom of the substrate and one of the film.", "interface_dipole_eV": "How far joining raises the film's levels against the substrate's, from where a common vacuum level puts them."}, "search": ["the learned potential PET-MAD, with D3's dispersion, relaxed 32 placings, and has a work of separation of 0.25 J/m² for this one", "BeO ends, before relaxing and in one cell of its face, in Be₂O₂, Be₂O₂ at 1.3 Å, Be₂O₂ at 2.7 Å", "CdSe ends, before relaxing and in one cell of its face, in CdSe, CdSe at 2.2 Å"], "other_endings": [], "bonding": "shortest distance across 2.77 Å (Se–Be, the film's atom first); contacts within 1.17 times their covalent radii and 0.7 Å of both atoms' shortest: none", "structure": {"cell_A": [[4.366, 0.0, 0.0], [0.0, 18.628, 0.0], [0.0, 0.0, 53.76]], "symbols": "Be Be O O Be Be O O Be Be O O Be Be O O Be Be O O Be Be O O Be Be O O Be Be O O Be Be O O Be Be O O Be Be O O Be Be O O Be Be O O Be Be O O Be Be O O Be Be O O Be Be O O Be Be O O Be Be O O Be Be O O Be Be O O Be Be O O Be Be O O Be Be O O Be Be O O Be Be O O Be Be O O Be Be O O Be Be O O Be Be O O Be Be O O Be Be O O Be Be O O Be Be O O Be Be O O Be Be O O Be Be O O Be Be O O Be Be O O Be Be O O Be Be O O Be Be O O Be Be O O Be Be O O Be Be O O Be Be O O Be Be O O Be Be O O Cd Se Cd Se Cd Se Cd Se Cd Se Cd Se Cd Se Cd Se Cd Se Cd Se Cd Se Cd Se Cd Se Cd Se Cd Se Cd Se Cd Se Cd Se Cd Se Cd Se Cd Se Cd Se Cd Se Cd Se Cd Se Cd Se Cd Se Cd Se Cd Se Cd Se Cd Se Cd Se Cd Se", "substrate_atoms": 192, "positions_from_the_learned_potential_A": [[4.26, 0.61, 7.62], [2.07, 4.05, 7.62], [2.76, 0.76, 7.44], [0.57, 3.9, 7.44], [0.0, 3.09, 8.7], [2.19, 1.57, 8.7], [2.72, 3.11, 8.73], [0.54, 1.55, 8.73], [4.36, 0.77, 10.1], [2.18, 3.89, 10.11], [2.72, 0.78, 10.09], [0.53, 3.88, 10.09], [4.37, 3.1, 11.43], [2.18, 1.55, 11.43], [2.72, 3.1, 11.43], [0.53, 1.55, 11.43], [4.37, 0.78, 12.77], [2.18, 3.88, 12.77], [2.72, 0.78, 12.77], [0.53, 3.88, 12.77], [4.37, 3.1, 14.12], [2.18, 1.55, 14.12], [2.72, 3.1, 14.12], [0.53, 1.55, 14.12], [4.37, 0.78, 15.46], [2.18, 3.88, 15.46], [2.72, 0.78, 15.46], [0.53, 3.88, 15.46], [4.37, 3.1, 16.8], [2.18, 1.55, 16.8], [2.72, 3.1, 16.8], [0.53, 1.55, 16.8], [4.36, 0.78, 18.15], [2.18, 3.88, 18.14], [2.72, 0.77, 18.16], [0.54, 3.88, 18.14], [4.36, 3.1, 19.45], [2.18, 1.55, 19.49], [2.72, 3.1, 19.48], [0.53, 1.54, 19.49], [4.36, 0.78, 20.89], [2.18, 3.9, 20.86], [2.71, 0.78, 20.88], [0.54, 3.89, 20.81], [4.24, 2.95, 21.9], [2.09, 1.71, 22.08], [2.75, 3.11, 22.13], [0.56, 1.61, 22.14], [4.26, 5.27, 7.62], [2.07, 8.71, 7.62], [2.76, 5.41, 7.44], [0.57, 8.56, 7.44], [0.0, 7.75, 8.7], [2.19, 6.23, 8.7], [2.72, 7.77, 8.73], [0.54, 6.21, 8.73], [4.36, 5.43, 10.1], [2.18, 8.54, 10.11], [2.72, 5.44, 10.09], [0.53, 8.53, 10.09], [4.37, 7.76, 11.43], [2.18, 6.21, 11.43], [2.72, 7.76, 11.43], [0.53, 6.21, 11.43], [4.37, 5.43, 12.77], [2.18, 8.54, 12.77], [2.72, 5.43, 12.77], [0.53, 8.54, 12.77], [4.37, 7.76, 14.12], [2.18, 6.21, 14.12], [2.72, 7.76, 14.12], [0.53, 6.21, 14.12], [4.37, 5.43, 15.46], [2.18, 8.54, 15.46], [2.72, 5.43, 15.46], [0.53, 8.54, 15.46], [4.37, 7.76, 16.8], [2.18, 6.21, 16.8], [2.72, 7.76, 16.8], [0.53, 6.21, 16.8], [4.36, 5.43, 18.13], [2.18, 8.54, 18.13], [2.72, 5.42, 18.14], [0.54, 8.55, 18.13], [0.0, 7.75, 19.44], [2.18, 6.21, 19.45], [2.72, 7.76, 19.45], [0.54, 6.2, 19.47], [0.0, 5.42, 20.85], [2.2, 8.54, 20.82], [2.72, 5.43, 20.82], [0.55, 8.53, 20.81], [4.27, 7.57, 21.89], [2.08, 6.38, 21.93], [2.78, 7.74, 22.06], [0.58, 6.23, 22.11], [4.26, 9.92, 7.62], [2.07, 13.37, 7.62], [2.76, 10.07, 7.44], [0.57, 13.22, 7.44], [0.0, 12.4, 8.7], [2.19, 10.88, 8.7], [2.72, 12.42, 8.73], [0.54, 10.87, 8.73], [4.36, 10.09, 10.1], [2.18, 13.2, 10.11], [2.72, 10.09, 10.09], [0.53, 13.19, 10.09], [4.37, 12.42, 11.43], [2.18, 10.87, 11.43], [2.72, 12.42, 11.43], [0.53, 10.87, 11.43], [4.37, 10.09, 12.77], [2.18, 13.19, 12.77], [2.72, 10.09, 12.77], [0.53, 13.19, 12.77], [4.37, 12.42, 14.12], [2.18, 10.87, 14.12], [2.72, 12.42, 14.12], [0.53, 10.87, 14.12], [4.37, 10.09, 15.46], [2.18, 13.19, 15.46], [2.72, 10.09, 15.46], [0.53, 13.19, 15.46], [4.37, 12.42, 16.8], [2.18, 10.87, 16.8], [2.72, 12.42, 16.8], [0.53, 10.87, 16.8], [4.37, 10.09, 18.14], [2.18, 13.2, 18.14], [2.72, 10.09, 18.14], [0.54, 13.2, 18.15], [4.36, 12.42, 19.46], [2.18, 10.87, 19.45], [2.72, 12.43, 19.47], [0.54, 10.87, 19.48], [0.01, 10.05, 20.85], [2.19, 13.19, 20.87], [2.73, 10.07, 20.81], [0.54, 13.19, 20.86], [4.27, 12.21, 21.94], [2.08, 11.0, 21.91], [2.77, 12.34, 22.08], [0.58, 10.85, 22.14], [4.26, 14.58, 7.62], [2.07, 18.02, 7.62], [2.76, 14.73, 7.44], [0.57, 17.87, 7.44], [0.0, 17.06, 8.7], [2.19, 15.54, 8.7], [2.72, 17.08, 8.73], [0.54, 15.52, 8.73], [4.36, 14.74, 10.1], [2.18, 17.86, 10.11], [2.72, 14.75, 10.09], [0.53, 17.85, 10.09], [4.37, 17.08, 11.43], [2.18, 15.52, 11.43], [2.72, 17.08, 11.43], [0.53, 15.52, 11.43], [4.37, 14.75, 12.77], [2.18, 17.85, 12.77], [2.72, 14.75, 12.77], [0.53, 17.85, 12.77], [4.37, 17.08, 14.12], [2.18, 15.52, 14.12], [2.72, 17.08, 14.12], [0.53, 15.52, 14.12], [4.37, 14.75, 15.46], [2.18, 17.85, 15.46], [2.72, 14.75, 15.46], [0.53, 17.85, 15.46], [4.37, 17.08, 16.8], [2.18, 15.52, 16.8], [2.72, 17.08, 16.8], [0.53, 15.52, 16.8], [4.36, 14.75, 18.15], [2.18, 17.85, 18.15], [2.72, 14.75, 18.16], [0.53, 17.85, 18.15], [4.36, 17.08, 19.48], [2.18, 15.53, 19.48], [2.71, 17.08, 19.51], [0.53, 15.52, 19.52], [4.36, 14.72, 20.91], [2.18, 17.88, 20.9], [2.71, 14.75, 20.88], [0.53, 17.85, 20.86], [4.24, 16.93, 21.95], [2.07, 15.68, 22.0], [2.74, 17.04, 22.17], [0.55, 15.56, 22.22], [0.18, 8.75, 45.61], [2.37, 7.54, 46.32], [2.37, 6.1, 44.14], [0.18, 4.58, 43.99], [0.18, 9.19, 41.85], [2.36, 7.66, 41.93], [2.36, 6.12, 39.77], [0.18, 4.6, 39.77], [0.18, 9.23, 37.64], [2.36, 7.7, 37.64], [2.36, 6.12, 35.51], [0.18, 4.6, 35.51], [0.18, 9.23, 33.38], [2.36, 7.7, 33.38], [2.36, 6.12, 31.24], [0.18, 4.6, 31.24], [0.2, 9.23, 29.12], [2.38, 7.69, 29.13], [2.28, 6.04, 27.01], [0.11, 4.49, 27.0], [4.35, 8.86, 25.52], [2.17, 7.61, 24.96], [0.18, 2.54, 45.61], [2.37, 1.34, 46.32], [2.37, 18.52, 44.14], [0.18, 16.99, 43.99], [0.18, 2.98, 41.85], [2.36, 1.45, 41.93], [2.36, 18.54, 39.77], [0.18, 17.02, 39.77], [0.18, 3.02, 37.64], [2.36, 1.49, 37.64], [2.36, 18.54, 35.51], [0.18, 17.02, 35.51], [0.18, 3.02, 33.38], [2.36, 1.49, 33.38], [2.36, 18.54, 31.24], [0.18, 17.02, 31.24], [0.15, 2.95, 29.16], [2.34, 1.42, 29.06], [2.38, 18.45, 26.88], [0.2, 16.95, 26.9], [0.29, 2.49, 25.31], [2.47, 1.26, 24.69], [0.18, 14.96, 45.61], [2.37, 13.75, 46.32], [2.37, 12.31, 44.14], [0.18, 10.78, 43.99], [0.18, 15.4, 41.85], [2.36, 13.87, 41.93], [2.36, 12.33, 39.77], [0.18, 10.81, 39.77], [0.18, 15.44, 37.64], [2.36, 13.91, 37.64], [2.36, 12.33, 35.51], [0.18, 10.81, 35.51], [0.18, 15.44, 33.38], [2.36, 13.91, 33.38], [2.36, 12.33, 31.24], [0.18, 10.81, 31.24], [0.17, 15.45, 29.09], [2.35, 13.94, 29.14], [2.35, 12.48, 26.9], [0.16, 10.93, 27.07], [0.2, 15.17, 24.93], [2.38, 13.84, 24.68]], "relaxed_positions_A": [[4.26, 0.61, 7.62], [2.07, 4.05, 7.62], [2.76, 0.76, 7.44], [0.57, 3.9, 7.44], [0.0, 3.09, 8.7], [2.19, 1.57, 8.7], [2.72, 3.11, 8.73], [0.54, 1.55, 8.73], [4.36, 0.77, 10.1], [2.18, 3.89, 10.11], [2.72, 0.78, 10.09], [0.53, 3.88, 10.09], [4.37, 3.1, 11.43], [2.18, 1.55, 11.43], [2.72, 3.1, 11.43], [0.53, 1.55, 11.43], [4.37, 0.78, 12.77], [2.18, 3.88, 12.77], [2.72, 0.78, 12.77], [0.53, 3.88, 12.77], [4.37, 3.1, 14.12], [2.18, 1.55, 14.12], [2.72, 3.1, 14.12], [0.53, 1.55, 14.12], [4.37, 0.78, 15.46], [2.18, 3.88, 15.46], [2.72, 0.78, 15.46], [0.53, 3.88, 15.46], [4.37, 3.1, 16.8], [2.18, 1.55, 16.8], [2.72, 3.1, 16.8], [0.53, 1.55, 16.8], [4.36, 0.78, 18.16], [2.18, 3.88, 18.15], [2.71, 0.77, 18.16], [0.53, 3.88, 18.14], [4.36, 3.1, 19.46], [2.18, 1.55, 19.5], [2.71, 3.1, 19.49], [0.53, 1.54, 19.5], [4.36, 0.77, 20.91], [2.18, 3.9, 20.87], [2.71, 0.78, 20.89], [0.53, 3.89, 20.83], [4.24, 2.96, 21.93], [2.09, 1.71, 22.08], [2.75, 3.11, 22.14], [0.55, 1.61, 22.15], [4.26, 5.27, 7.62], [2.07, 8.71, 7.62], [2.76, 5.41, 7.44], [0.57, 8.56, 7.44], [0.0, 7.75, 8.7], [2.19, 6.23, 8.7], [2.72, 7.77, 8.73], [0.54, 6.21, 8.73], [4.36, 5.43, 10.1], [2.18, 8.54, 10.11], [2.72, 5.44, 10.09], [0.53, 8.53, 10.09], [4.37, 7.76, 11.43], [2.18, 6.21, 11.43], [2.72, 7.76, 11.43], [0.53, 6.21, 11.43], [4.37, 5.43, 12.77], [2.18, 8.54, 12.77], [2.72, 5.43, 12.77], [0.53, 8.54, 12.77], [4.37, 7.76, 14.12], [2.18, 6.21, 14.12], [2.72, 7.76, 14.12], [0.53, 6.21, 14.12], [4.37, 5.43, 15.46], [2.18, 8.54, 15.46], [2.72, 5.43, 15.46], [0.53, 8.54, 15.46], [4.37, 7.76, 16.8], [2.18, 6.21, 16.8], [2.72, 7.76, 16.8], [0.53, 6.21, 16.8], [4.37, 5.43, 18.15], [2.18, 8.54, 18.14], [2.72, 5.43, 18.14], [0.54, 8.54, 18.14], [0.0, 7.75, 19.45], [2.18, 6.21, 19.46], [2.72, 7.76, 19.46], [0.54, 6.21, 19.48], [0.0, 5.42, 20.87], [2.2, 8.54, 20.84], [2.72, 5.43, 20.83], [0.55, 8.53, 20.82], [4.27, 7.59, 21.93], [2.08, 6.37, 21.97], [2.77, 7.73, 22.07], [0.58, 6.23, 22.13], [4.26, 9.92, 7.62], [2.07, 13.37, 7.62], [2.76, 10.07, 7.44], [0.57, 13.22, 7.44], [0.0, 12.4, 8.7], [2.19, 10.88, 8.7], [2.72, 12.42, 8.73], [0.54, 10.87, 8.73], [4.36, 10.09, 10.1], [2.18, 13.2, 10.11], [2.72, 10.09, 10.09], [0.53, 13.19, 10.09], [4.37, 12.42, 11.43], [2.18, 10.87, 11.43], [2.72, 12.42, 11.43], [0.53, 10.87, 11.43], [4.37, 10.09, 12.77], [2.18, 13.19, 12.77], [2.72, 10.09, 12.77], [0.53, 13.19, 12.77], [4.37, 12.42, 14.12], [2.18, 10.87, 14.12], [2.72, 12.42, 14.12], [0.53, 10.87, 14.12], [4.37, 10.09, 15.46], [2.18, 13.19, 15.46], [2.72, 10.09, 15.46], [0.53, 13.19, 15.46], [4.37, 12.42, 16.8], [2.18, 10.87, 16.8], [2.72, 12.42, 16.8], [0.53, 10.87, 16.8], [4.37, 10.09, 18.15], [2.18, 13.2, 18.15], [2.72, 10.09, 18.14], [0.54, 13.2, 18.15], [4.37, 12.42, 19.48], [2.19, 10.87, 19.46], [2.72, 12.43, 19.48], [0.54, 10.87, 19.49], [0.01, 10.06, 20.87], [2.19, 13.19, 20.89], [2.73, 10.08, 20.82], [0.54, 13.19, 20.87], [4.27, 12.22, 21.98], [2.08, 10.99, 21.95], [2.77, 12.34, 22.1], [0.58, 10.85, 22.16], [4.26, 14.58, 7.62], [2.07, 18.02, 7.62], [2.76, 14.73, 7.44], [0.57, 17.87, 7.44], [0.0, 17.06, 8.7], [2.19, 15.54, 8.7], [2.72, 17.08, 8.73], [0.54, 15.52, 8.73], [4.36, 14.74, 10.1], [2.18, 17.86, 10.11], [2.72, 14.75, 10.09], [0.53, 17.85, 10.09], [4.37, 17.08, 11.43], [2.18, 15.52, 11.43], [2.72, 17.08, 11.43], [0.53, 15.52, 11.43], [4.37, 14.75, 12.77], [2.18, 17.85, 12.77], [2.72, 14.75, 12.77], [0.53, 17.85, 12.77], [4.37, 17.08, 14.12], [2.18, 15.52, 14.12], [2.72, 17.08, 14.12], [0.53, 15.52, 14.12], [4.37, 14.75, 15.46], [2.18, 17.85, 15.46], [2.72, 14.75, 15.46], [0.53, 17.85, 15.46], [4.37, 17.08, 16.8], [2.18, 15.52, 16.8], [2.72, 17.08, 16.8], [0.53, 15.52, 16.8], [4.37, 14.75, 18.16], [2.18, 17.85, 18.16], [2.72, 14.75, 18.16], [0.53, 17.85, 18.15], [4.36, 17.08, 19.49], [2.18, 15.53, 19.5], [2.71, 17.08, 19.51], [0.53, 15.52, 19.52], [4.36, 14.72, 20.92], [2.18, 17.87, 20.92], [2.71, 14.74, 20.88], [0.53, 17.85, 20.87], [4.24, 16.92, 21.98], [2.08, 15.66, 22.03], [2.74, 17.04, 22.18], [0.55, 15.55, 22.21], [0.18, 8.76, 45.69], [2.36, 7.56, 46.4], [2.36, 6.11, 44.22], [0.18, 4.59, 44.07], [0.17, 9.2, 41.93], [2.36, 7.67, 42.01], [2.35, 6.13, 39.85], [0.17, 4.61, 39.85], [0.17, 9.24, 37.72], [2.35, 7.71, 37.72], [2.35, 6.13, 35.59], [0.17, 4.61, 35.59], [0.17, 9.24, 33.46], [2.35, 7.71, 33.46], [2.35, 6.13, 31.32], [0.17, 4.61, 31.32], [0.19, 9.25, 29.21], [2.37, 7.71, 29.2], [2.29, 6.05, 27.1], [0.12, 4.51, 27.07], [4.36, 8.84, 25.58], [2.18, 7.6, 25.01], [0.18, 2.55, 45.69], [2.36, 1.35, 46.4], [2.36, 18.53, 44.22], [0.18, 17.01, 44.07], [0.17, 2.99, 41.93], [2.36, 1.46, 42.01], [2.35, 18.55, 39.85], [0.17, 17.03, 39.85], [0.17, 3.03, 37.72], [2.35, 1.5, 37.72], [2.35, 18.55, 35.59], [0.17, 17.03, 35.59], [0.17, 3.03, 33.46], [2.35, 1.5, 33.46], [2.35, 18.55, 31.32], [0.17, 17.03, 31.32], [0.15, 2.98, 29.24], [2.33, 1.46, 29.16], [2.38, 18.49, 27.01], [0.2, 17.0, 27.06], [0.28, 2.5, 25.41], [2.46, 1.26, 24.79], [0.18, 14.97, 45.69], [2.36, 13.76, 46.4], [2.36, 12.32, 44.22], [0.18, 10.8, 44.07], [0.17, 15.41, 41.93], [2.36, 13.88, 42.01], [2.35, 12.34, 39.85], [0.17, 10.82, 39.85], [0.17, 15.45, 37.72], [2.35, 13.92, 37.72], [2.35, 12.34, 35.59], [0.17, 10.82, 35.59], [0.17, 15.45, 33.46], [2.35, 13.92, 33.46], [2.35, 12.34, 31.32], [0.17, 10.82, 31.32], [0.17, 15.43, 29.22], [2.35, 13.92, 29.19], [2.34, 12.46, 26.95], [0.15, 10.93, 27.12], [0.17, 15.17, 25.19], [2.35, 13.89, 24.75]], "largest_force_eV_per_A": 0.044}, "run_times": ["structure search with the learned potential PET-MAD and D3 (258 atoms): 871 s on 16 vCPUs (AMD EPYC).", "r²SCAN+rVV10 potentials and edges of a bulk crystal in our DFT code, 2 runs (2 to 4 atoms): 3 to 6 s each on 16 vCPUs (AMD EPYC, Intel Xeon).", "HSE06 band edges of a bulk crystal in our DFT code, 2 runs (2 to 4 atoms): 4 to 11 s each on 16 vCPUs (AMD EPYC, Intel Xeon).", "r²SCAN+rVV10 relaxation of a slab in our DFT code, 3 runs (66 to 258 atoms): 68 to 1,037 s each on 16 vCPUs (AMD EPYC, Intel Xeon).", "r²SCAN+rVV10 single point of a slab in our DFT code, 3 runs (66 to 258 atoms): 118 to 416 s each on 16 vCPUs (AMD EPYC)."]}